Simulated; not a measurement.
{"material": "amorphous Mg₅₆Si₃₃Al₆Ti₅ oxide", "family": "silicate, aluminate and oxynitride glasses", "design": {"Al": 6, "Mg": 56, "Sr": 0, "La": 0, "Y": 0, "Sc": 0, "Ta": 0, "Ti": 5, "nitrogen": 0}, "nominal_atomic_percent": {"Mg": 23.24, "Si": 13.69, "Al": 2.49, "Ti": 2.08, "O": 58.51}, "method": "One small cell of this glass, which a learned potential quenched from the melt. r²SCAN in the DFT code relaxed the atoms without spin, in a cell whose volume the potential had set, and HSE06 was run on the result. A gap lies between a cell's highest filled and lowest empty levels at Γ, so tail and defect states count. The formation energy is from the elements' crystals and O₂ and N₂ molecules, with no correction. The quench is many orders of magnitude faster than any real melt's, and the glass has no hydrogen or pores, so a deposited film may be denser or lighter. This composition may crystallise or unmix when it is really melted.", "check_against_measurements": "None of these values has been checked against measurements.", "atoms_in_the_cell": {"Al": 2, "Mg": 19, "O": 48, "Si": 11, "Ti": 2}, "shows_crystalline_order": false, "formation_energy_ev_per_atom": -2.935, "r2scan_gap_ev": 2.867, "hse06_gap_ev": 4.22, "relaxation": {"converged": true, "steps": 9, "energy_change_ev": -0.125, "largest_force_left_ev_per_angstrom": 0.053}, "structure_from_the_learned_potential": {"cubic_cell_side_angstrom": 9.996, "positions_angstrom": {"Al": [[0.555, 3.16, 7.011], [7.718, 4.178, 6.606]], "Mg": [[3.12, 3.114, 1.796], [1.004, 8.663, 2.302], [6.546, 6.722, 8.403], [3.049, 7.127, 5.501], [6.266, 1.812, 1.355], [1.883, 9.708, 7.171], [6.715, 6.99, 4.947], [6.875, 6.631, 1.433], [0.968, 3.102, 9.814], [8.794, 8.895, 9.718], [4.203, 1.694, 8.696], [4.896, 4.609, 0.132], [9.285, 3.411, 3.797], [8.22, 8.719, 6.926], [5.965, 1.661, 6.219], [3.424, 7.584, 0.066], [9.798, 6.011, 8.531], [7.914, 4.112, 0.69], [3.903, 9.271, 2.918]], "O": [[3.997, 7.422, 3.787], [2.571, 0.407, 8.905], [7.785, 4.108, 4.82], [4.619, 2.95, 7.176], [7.899, 0.084, 5.413], [0.424, 9.618, 0.563], [1.511, 1.505, 6.384], [9.867, 4.695, 0.27], [0.708, 3.632, 5.273], [1.803, 3.89, 8.031], [4.119, 5.211, 8.289], [7.308, 8.487, 0.879], [2.313, 9.951, 3.859], [1.853, 1.8, 0.996], [0.813, 6.905, 1.621], [2.577, 2.81, 3.749], [9.266, 4.55, 7.282], [6.167, 5.121, 6.732], [6.604, 7.878, 3.22], [0.641, 4.492, 2.833], [5.19, 0.379, 7.527], [7.489, 2.513, 7.236], [8.576, 7.047, 5.504], [6.669, 5.349, 9.859], [9.794, 1.45, 3.977], [4.904, 7.961, 8.842], [4.706, 2.645, 0.5], [3.482, 8.584, 6.656], [2.795, 9.128, 1.231], [5.594, 2.726, 4.583], [6.161, 7.992, 6.631], [0.472, 8.524, 6.478], [1.26, 6.547, 4.82], [7.673, 2.263, 9.933], [2.751, 4.454, 0.312], [4.722, 6.45, 1.368], [3.285, 4.988, 2.956], [8.214, 0.162, 8.336], [8.425, 5.634, 2.099], [5.514, 0.107, 2.153], [8.442, 7.384, 8.496], [3.521, 5.127, 5.751], [9.843, 2.221, 8.406], [7.114, 3.282, 2.436], [1.867, 6.522, 8.801], [9.807, 8.761, 3.95], [8.002, 0.203, 2.726], [5.793, 5.364, 3.638]], "Si": [[8.268, 1.751, 8.503], [2.547, 5.075, 8.833], [8.822, 0.132, 4.125], [0.047, 7.609, 5.204], [4.608, 4.51, 6.839], [1.9, 0.286, 0.388], [6.825, 9.146, 2.271], [4.435, 6.11, 2.943], [9.996, 5.553, 1.72], [4.924, 8.775, 7.424], [6.473, 3.818, 3.84]], "Ti": [[1.657, 1.473, 4.561], [1.978, 4.6, 4.306]]}}, "structure_relaxed_by_dft": {"cubic_cell_side_angstrom": 9.996, "positions_angstrom": {"Al": [[0.551, 3.173, 7.022], [7.7, 4.176, 6.597]], "Mg": [[3.128, 3.1, 1.78], [0.926, 8.562, 2.195], [6.571, 6.764, 8.46], [3.021, 7.119, 5.512], [6.275, 1.815, 1.347], [1.92, 9.696, 7.152], [6.733, 7.034, 4.95], [6.879, 6.628, 1.491], [0.956, 3.09, 9.805], [8.746, 8.907, 9.684], [4.2, 1.667, 8.726], [4.897, 4.608, 0.124], [9.294, 3.401, 3.814], [8.239, 8.73, 6.894], [5.88, 1.7, 6.238], [3.415, 7.607, 0.084], [9.821, 6.015, 8.505], [7.906, 4.122, 0.68], [3.907, 9.273, 2.959]], "O": [[3.987, 7.408, 3.804], [2.569, 0.36, 8.932], [7.79, 4.109, 4.812], [4.552, 2.947, 7.203], [7.963, 0.051, 5.376], [0.399, 9.589, 0.529], [1.518, 1.533, 6.423], [9.857, 4.668, 0.255], [0.729, 3.654, 5.285], [1.761, 3.934, 8.059], [4.106, 5.231, 8.305], [7.292, 8.476, 0.871], [2.469, 0.019, 4.076], [1.833, 1.788, 1.003], [0.897, 6.814, 1.569], [2.603, 2.819, 3.759], [9.252, 4.553, 7.259], [6.144, 5.094, 6.733], [6.625, 7.905, 3.229], [0.646, 4.439, 2.813], [5.181, 0.371, 7.533], [7.451, 2.515, 7.22], [8.591, 7.08, 5.479], [6.659, 5.375, 9.89], [9.835, 1.443, 3.956], [4.918, 7.983, 8.876], [4.705, 2.643, 0.517], [3.497, 8.546, 6.684], [2.744, 9.142, 1.307], [5.576, 2.752, 4.591], [6.178, 7.992, 6.658], [0.513, 8.532, 6.429], [1.258, 6.556, 4.762], [7.654, 2.267, 9.919], [2.75, 4.451, 0.319], [4.706, 6.474, 1.386], [3.307, 4.953, 2.94], [8.185, 0.167, 8.315], [8.46, 5.649, 2.089], [5.507, 0.108, 2.138], [8.471, 7.392, 8.469], [3.502, 5.119, 5.754], [9.817, 2.232, 8.4], [7.101, 3.287, 2.436], [1.874, 6.549, 8.826], [9.847, 8.757, 3.876], [8.0, 0.229, 2.684], [5.798, 5.373, 3.617]], "Si": [[8.242, 1.757, 8.485], [2.541, 5.098, 8.857], [8.846, 0.121, 4.073], [0.066, 7.622, 5.168], [4.577, 4.51, 6.855], [1.87, 0.275, 0.399], [6.824, 9.158, 2.254], [4.422, 6.109, 2.945], [0.021, 5.513, 1.697], [4.932, 8.76, 7.44], [6.47, 3.82, 3.844]], "Ti": [[1.664, 1.486, 4.609], [1.982, 4.561, 4.271]]}}, "run_times": ["a learned potential's quench at 7 K/ps in LAMMPS, 4 melts to a run, 4 runs (400 atoms): 2,890 to 4,595 s each on 4 vCPUs (AMD EPYC, Intel Xeon).", "a learned potential's quench of 6 small cells in LAMMPS (82 atoms): 297 s on 4 vCPUs (AMD EPYC).", "r²SCAN relaxation, 6 runs (79 to 82 atoms): 27 to 50 s each on 16 vCPUs (AMD EPYC, Intel Xeon).", "r²SCAN single point, 6 runs (79 to 82 atoms): 5 to 22 s each on 16 vCPUs (AMD EPYC, Intel Xeon).", "HSE06 single point, 6 runs (79 to 82 atoms): 16 to 37 s each on 16 vCPUs (AMD EPYC, Intel Xeon)."]}